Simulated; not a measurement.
{"title": "Diffusion of He through TaC, as an interstitial", "series": ["He in conducting carbides, between the sites", "Light impurities in TaC, between the sites"], "method": "Plane-wave PAW DFT in VASP 6.6.1, in a neutral periodic cell of the ideal crystal, of fixed size, with no spin–orbit coupling. The supercells have no spin, though PBEsol tested the guest's main structures for a moment. The learned potentials PET-MAD-S 1.6 and PET-OMAD-S 1.0 proposed structures and shaped the optimiser's steps, and give none of the values. r²SCAN relaxed them with quicker settings: a coarse 2×2×2 k-mesh, a smearing of 0.2 eV, a cutoff of 400 eV, and softer PAW datasets, some with fewer semicore shells. Those also gave the guest's force constants, by central differences with the host held still. Its final energies are single points at 500 eV, with the recommended or harder datasets, on a 5×5×5 mesh in the coarse mesh's density (Harris's energy), extrapolated from a smearing of 0.1 eV to none. For those each structure was given any symmetry that it had within 0.1 Å, and stretched to those datasets' lattice, which was relaxed at 800 eV. r²SCAN+rVV10, PBEsol and RPBE gave single points at those structures on the coarse mesh, stretched to each one's own lattice (for r²SCAN+rVV10 only to first order, by the pressure), and take r²SCAN's correction for the mesh and its force constants. Each relaxed its own gases and elements.", "search": "Between them the potentials found 8 forms and tried 30 paths. r²SCAN's runs on those that could matter numbered 2 for single points, 1 for relaxations and 2 for searches for saddles. Each new saddle that converged was followed down to its ends. Twenty random cases were searched again, harder and from another seed but with the same potentials. They gave no path that was over 0.02 eV (1%) lower. The guest may push out a host atom that stays near, but the crystal has no other defect. In a real film, grain boundaries are often much faster than the lattice.", "definitions": "A migration barrier is the highest saddle of the lowest path found on which the guest can travel without end in those directions, over its lowest form. Directions are on the conventional cell's three axes. The diffusivity is a lone interstitial's, from harmonic transition-state theory for each hop found, summed over the crystal's network of them. It counts only the guest's own vibrations, and leaves out the host's, tunnelling, recrossing, expansion, melting and changes of phase. The theory fails where a barrier is under a few kT, and an error of 0.1 eV is 0.75 decades at 400 °C. The activation energy and D₀ are those of the tangent to ln D against 1/kT. The permeability is the interstitials' steady flux times a film's thickness, with 1 bar of each named gas on one side and no guest on the other. It assumes a dilute solution, surfaces in equilibrium with the gases, and that no compound of the guest forms, so under a reactive gas it's only a coefficient, to be scaled down to the guest's real activity. A relaxation volume is the defect's swelling of the crystal at a fixed shape: the rise in the cell's pressure times its volume, over the bulk modulus for an even scaling of the perfect crystal. A free crystal's can differ much where the crystal is anisotropic or its atoms shift under pressure, and a small one even in sign. The strain energy is roughly what the even swelling would release, and hasn't been taken off.", "known_errors": "We found no sound measurement for this sort of guest and host, so these values are unchecked. In tests, a still finer mesh moved barriers by up to 0.04 eV (3%) in eight cases, harder datasets at 600 eV by up to 0.01 eV (1%) in six, and a self-consistent density by as much in five. The fine mesh's own correction can be 0.2 eV (about 10%), so the path that the coarse one chose may not be quite the lowest. The cell's size wasn't tested. Relaxation volumes come from the coarse mesh, and were up to 12% off for five interstitials, and probably about 20% for copper's vacancy, though one doubtful test gave 50%. A hop that seemed to lie well under the highest had only one single point, which can miss its top.", "host": {"name": "TaC", "structure": "rock salt", "space_group": "Fm-3m (225)", "r²SCAN lattice constants, Å": [4.467, 4.467, 4.467], "r²SCAN bulk modulus, under a uniform stretch with no relaxation, GPa": 339, "supercell": "128 sites, about 13 Å or more from their images", "formation energy, eV per atom": {"r²SCAN": -0.72, "r²SCAN+rVV10": -0.72, "PBEsol": -0.67, "RPBE": -0.64}, "r²SCAN mean Bader charges, e": {"Ta": 1.94, "C": -1.94}}, "traps": "In r²SCAN, the C vacancy binds this guest by 2.04 eV. In r²SCAN, the Ta vacancy binds this guest by 4.96 eV. With vacancies in equilibrium, r²SCAN has at most about 10^-13 of the guests as interstitials at 400 °C. So a measured diffusivity would be that much lower, unless the guest moves faster with vacancies, which wasn't calculated. Such traps lower the effective diffusivity, but not the steady permeation by interstitials.", "values": {"migration barrier in all three dimensions, eV": {"static": {"r²SCAN": 0.67, "r²SCAN+rVV10": 0.7, "PBEsol": 0.69, "RPBE": 0.66}, "with zero-point energies": {"r²SCAN": 0.64, "r²SCAN+rVV10": 0.66, "PBEsol": 0.66, "RPBE": 0.63}}, "agreement": "r²SCAN, r²SCAN+rVV10, PBEsol and RPBE put the lowest static barrier from 0.66 to 0.70 eV, a spread of 6% of r²SCAN's value.", "diffusivity": {"log₁₀ D, with D in m²/s": {"100 °C": {"r²SCAN": -15.1, "r²SCAN+rVV10": -15.4, "PBEsol": -15.3, "RPBE": -14.9}, "400 °C": {"r²SCAN": -11.1, "r²SCAN+rVV10": -11.3, "PBEsol": -11.2, "RPBE": -11.0}, "800 °C": {"r²SCAN": -9.2, "r²SCAN+rVV10": -9.3, "PBEsol": -9.3, "RPBE": -9.1}}, "activation energy at 400 °C, eV": {"r²SCAN": 0.67, "r²SCAN+rVV10": 0.69, "PBEsol": 0.69, "RPBE": 0.65}, "log₁₀ D₀ at 400 °C, with D₀ in m²/s": {"r²SCAN": -6.1, "r²SCAN+rVV10": -6.1, "PBEsol": -6.1, "RPBE": -6.1}}, "log₁₀ of the permeability, in atoms m⁻¹ s⁻¹": {"under He": {"100 °C": {"r²SCAN": -73.8, "r²SCAN+rVV10": -74.0, "PBEsol": -73.6, "RPBE": -75.6}, "400 °C": {"r²SCAN": -33.7, "r²SCAN+rVV10": -33.7, "PBEsol": -33.5, "RPBE": -34.6}, "800 °C": {"r²SCAN": -15.1, "r²SCAN+rVV10": -15.1, "PBEsol": -15.0, "RPBE": -15.7}}}}, "the lowest form, in r²SCAN": {"form": "The guest lies 1.93 Å from the nearest site, which is one of Ta.", "guest's nearest atoms' distances, Å": {"C": [2.01, 2.01, 2.01, 2.01], "Ta": [2.08, 2.08, 2.08, 2.08]}, "guest's Bader charge, e": -0.16, "guest's Bader volume, Å³": 3.1, "quanta of the guest's vibrations, meV": [90, 90, 90], "relaxation volume, Å³": 5.8, "strain energy of the fixed cell, eV": 0.03, "atoms around the guest (x y z from it, Å)": "C -1.16 -1.16 -1.16; C -1.16 1.16 1.16; C 1.16 -1.16 1.16; C 1.16 1.16 -1.16; Ta -1.20 -1.20 1.20; Ta -1.20 1.20 -1.20; Ta 1.20 -1.20 -1.20; Ta 1.20 1.20 1.20"}, "the highest saddle for travel in all three dimensions, in r²SCAN": {"on a hop in which": "the guest moves 2.23 Å", "form": "The guest lies 1.58 Å from the nearest site, which is one of C.", "guest's nearest atoms' distances, Å": {"C": [1.84, 1.84], "Ta": [1.85, 1.85]}, "guest's Bader charge, e": -0.12, "guest's Bader volume, Å³": 3.2, "quanta of the guest's vibrations across the path, meV": [78, 131], "relaxation volume, Å³": 7.5, "strain energy of the fixed cell, eV": 0.04, "atoms around the guest (x y z from it, Å)": "C -1.30 -1.30 0.00; C 1.30 1.30 0.00; Ta -1.31 1.31 0.00; Ta 1.31 -1.31 0.00; C -1.11 1.11 2.20; C 1.11 -1.11 2.20; C 1.11 -1.11 -2.20; C -1.11 1.11 -2.20; Ta -1.15 -1.15 2.20; Ta -1.15 -1.15 -2.20; Ta 1.15 1.15 2.20; Ta 1.15 1.15 -2.20"}, "path": {"about": "These hops can be repeated without end, with any steps between forms that differ by under 0.35 Å, which are taken to have no barrier and aren't listed. Energies here are r²SCAN's with the quicker settings, which can be 0.1 eV or more off, over form A, which is the lowest. A form with no energy wasn't fully relaxed in DFT, and its shape may be a learned potential's.", "forms": {"A": {"energy, eV": 0.0, "form": "The guest lies 1.93 Å from the nearest site, which is one of Ta.", "guest's nearest atoms' distances, Å": {"C": [2.01, 2.01, 2.01, 2.01], "Ta": [2.08, 2.08, 2.08, 2.08]}}}, "hops": [{"from": "A", "to": "A", "in which": "the guest moves 2.23 Å", "top, eV": 0.53}]}, "notes_on_the_results": {"doubts": ["With the quicker settings, which chose the path, r²SCAN's barrier was 0.53 eV."]}, "run_times": ["a perfect crystal, relaxed in r²SCAN in VASP, 4 runs (1 to 2 atoms): 60 to 200 s each on 32 vCPUs (AMD EPYC).", "a perfect crystal, relaxed in PBEsol in VASP, 3 runs (1 to 2 atoms): 45 to 65 s each on 32 vCPUs (AMD EPYC, Intel Xeon).", "a perfect crystal, relaxed in RPBE in VASP, 3 runs (1 to 2 atoms): 35 to 79 s each on 32 vCPUs (AMD EPYC, Intel Xeon).", "a perfect crystal, relaxed in r²SCAN+rVV10 in VASP, 3 runs (1 to 2 atoms): 43 to 73 s each on 32 vCPUs (AMD EPYC).", "a reference gas, relaxed in r²SCAN in VASP, with its vibrations (1 atoms): 48 s on 16 vCPUs (AMD EPYC).", "a reference gas, relaxed in PBEsol in VASP, with its vibrations (1 atoms): 33 s on 16 vCPUs (AMD EPYC).", "a reference gas, relaxed in RPBE in VASP, with its vibrations (1 atoms): 43 s on 16 vCPUs (AMD EPYC).", "a reference gas, relaxed in r²SCAN+rVV10 in VASP, with its vibrations (1 atoms): 65 s on 16 vCPUs (AMD EPYC).", "single points in r²SCAN and r²SCAN+rVV10 in VASP, with Bader charges by critic2, and r²SCAN's levels on the fine mesh, 3 runs (128 to 129 atoms): 4,279 to 5,050 s each on 32 vCPUs (AMD EPYC, Intel Xeon).", "a PBEsol single point in VASP, on the coarse mesh, 3 runs (128 to 129 atoms): 874 to 1,081 s each on 16 vCPUs (AMD EPYC, Intel Xeon).", "a RPBE single point in VASP, on the coarse mesh, 3 runs (128 to 129 atoms): 1,041 to 1,470 s each on 16 vCPUs (AMD EPYC, Intel Xeon).", "a search for forms and paths with the learned potential PET-MAD-S 1.6, which only proposes structures (129 atoms): 860 s on 8 vCPUs (AMD EPYC).", "a search for forms and paths with the learned potential PET-OMAD-S 1.0, which only proposes structures (129 atoms): 572 s on 8 vCPUs (AMD EPYC).", "the choice of the next runs, with any further paths from the learned potential PET-MAD-S 1.6, 4 runs: 2 s each on 4 vCPUs (AMD EPYC, Intel Xeon).", "a r²SCAN single point in VASP, to screen a proposed structure, 2 runs (129 atoms): 694 to 823 s each on 16 vCPUs (AMD EPYC).", "a r²SCAN relaxation in VASP, with the guest's force constants (129 atoms): 6,169 s on 32 vCPUs (AMD EPYC).", "a r²SCAN search for a saddle in VASP, with the guest's force constants and a descent to its ends (129 atoms): 692 s on 32 vCPUs (AMD EPYC).", "a r²SCAN search for a saddle in VASP, from an elastic band, with the guest's force constants and a descent to its ends (129 atoms): 7,521 s on 32 vCPUs (Intel Xeon).", "PBEsol single points in VASP, with and without spin, 2 runs (129 atoms): 1,740 to 2,209 s each on 16 vCPUs (AMD EPYC, Intel Xeon)."]}